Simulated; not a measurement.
{"material": "Fm-3m GdSb(100) on P-3m1 GeSb₄Te₇(0001)", "family": "metals on semiconductors and insulators", "design": {"substrate": "GeSb4Te7", "film": "GdSb", "fit": 1}, "method": "Our DFT code. r²SCAN+rVV10 with PAW at 480 eV and a dipole correction, on two stoichiometric slabs that meet at one interface, in vacuum. A metal's slab is about 12 Å thick, and another's about 18 to 22 Å, or less in the densest crystals. The learned potential PET-MAD, with D3, thins the strained film, relaxes each slab's far face, and searches the placings of a few stored endings. It moves a magnetic metal, and some other magnets, only as a whole, and those thin as a usual metal does. For up to three pairs of endings, DFT then relaxes up to 6 Å on each side of the interface, with the rest of the film rigid, and the same atoms of each slab alone. The values are those of the pair with the highest work of separation less the cost of its two cuts, which is the potential's less what the bare slabs gain in DFT. Band edges are the unstrained bulk crystals' in HSE06, plus spin–orbit shifts from r²SCAN in VASP where an element is as heavy as Cu (in a magnet, only with Se, Br, Te or I). They are lined up by the atoms' potentials in each slab's middle, and followed to the interface along any field there. Where a metal's carriers enter r²SCAN's own bands, they are read just behind the relaxed atoms. The crystals were relaxed once beforehand in VASP's r²SCAN+rVV10, and PET-MAD ranked their faces.", "check_against_measurements": {"summary": "The barriers were compared with published measurements on 249 pairs, whatever face was measured and with a pair's two barriers related by its measured gap, and were 0.45 eV off for electrons and 0.53 for holes (root mean square), with the largest misses on wide gaps. Their differences between two substrates under one metal beat predicting none, though for electrons only narrowly without the gaps of over 5 eV, but those between two metals on one substrate didn't: they were 0.44 eV off against 0.38, though 70% of those measured at 0.2 eV or more had the right sign. The works were compared with those of 62 pairs, mostly from liquid drops on ceramics or glass and then raised by 28% (the median by which the solid metals' calculated surface energies exceed their liquids' measured surface tensions), and were 0.76 J/m² too high on average, most of all on nitrides, SiC and diamond, and their differences were worse than predicting none (1.04 against 0.54 J/m²). The dipole is unchecked. Where two metals' barriers were calculated to differ by 0.65 eV or more, the measured difference was typically a third of that, so a ranking of metals is the calculation's, and may not hold in real contacts. The 25 electron barriers that were calculated at 0.6 eV or less, with 1.5 eV or more for holes, were 0.5 eV too low on average. About a fifth of the library was added after this comparison: most of its magnets, ordered alloys and semimetals, every crystal of over 24 atoms, and those with Pr, Nd or a noble gas. Eleven electron barriers with those metals, seven of them Cr's, were then 0.77 eV off, or 0.43 without Cr on BN, which was 2.2 eV too low. Three more were stopped unfinished.", "properties": {"electron barrier": {"bar": "missed, with an error in a change of substrate of 0.63 eV, against a bar of 0.40 and 1.31 for predicting no change", "least_change_taken_as_resolved": "0.65 eV"}, "hole barrier": {"bar": "missed, with an error in a change of substrate of 0.80 eV, against a bar of 0.40 and 1.71 for predicting no change", "least_change_taken_as_resolved": "0.8 eV"}}, "failed": {"a barrier's change between two metals on one substrate": "an error of 0.44 eV, against a bar of 0.40 and 0.38 for predicting no change", "work of separation": "an error in a change of 1.04 J/m², against a bar of 0.45 and 0.54 for predicting no change"}}, "known_limit": "Against measurements of liquid metals on crystals with a gap, this method's works of separation did worse than predicting no change. They are those of ideal, clean faces, and can be many times the measured ones, above all on diamond, SiC and nitrides. Where our DFT code holds a lanthanide's 4f shell in the core, it uses pslibrary's PAW files with an added f projector. That projector was set by agreement with VASP, so a repeat in VASP isn't wholly independent.", "no_result": "The band edges of bulk GeSb₄Te₇ couldn't be calculated, so no DFT was run on the interface. The electrons did not reach self-consistency.", "run_times": ["structure search with the learned potential PET-MAD and D3 (112 atoms): 149 s on 16 vCPUs (AMD EPYC).", "r²SCAN+rVV10 potentials and edges of a bulk crystal in our DFT code (12 atoms): 17 s on 16 vCPUs (AMD EPYC).", "HSE06 band edges of a bulk crystal in our DFT code (12 atoms): 36 s on 16 vCPUs (AMD EPYC).", "a step, with no result: 393 s on 16 vCPUs (AMD EPYC)."]}